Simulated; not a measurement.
{"formula": "CaCu6Sb2", "space_group": "P4/mmm", "property": "plasma frequency and Fermi velocity", "method": {"name": "r²SCAN", "program": "The DFT code and BoltzTraP2 26.3.1", "known_error": "In our tests on 28 metals, its plasma frequencies missed the measured ones by 13% in the median and were mostly too high, most of all in the magnets Fe and FeSn, at 1.7 and 2.6 times the measured."}, "notes": ["BoltzTraP2 interpolated the bands from 798 irreducible k-points. The sums over the Fermi surface are at 300 K, without spin–orbit coupling. The plasma frequency is Drude's, unscreened. All electrons are taken to have one mean free path λ, which isn't calculated. Correlations that make electrons heavier are left out."], "structure": {"cell": {"a": 4.198, "c": 8.9}, "sites": [["Ca", "1a", 0, 0, 0], ["Cu", "1b", 0, 0, 0.5], ["Cu", "1d", 0.5, 0.5, 0.5], ["Cu", "4i", 0, 0.5, 0.3507], ["Sb", "2h", 0.5, 0.5, 0.1797]], "relaxed_in": "r²SCAN", "starting_structure": "a guess, made by putting other elements into a known structure and scaling its cell"}, "values": {"plasma_frequency_eV": 5.3, "rms_fermi_velocity_1e5_m_per_s": 7.87, "resistivity_times_mean_free_path_1e-16_ohm_m2": 14.5, "lowest_plasma_frequency_eV": 4.93, "highest_plasma_frequency_eV": 5.47, "resistivity_times_mean_free_path_along_best_axis_1e-16_ohm_m2": 13.8, "resistivity_times_mean_free_path_along_worst_axis_1e-16_ohm_m2": 16.4}, "ground_state": {"method": "r²SCAN", "program": "dft", "energy_above_hull_meV_per_atom": 96, "magnetic_order": "none"}, "notes_on_the_results": {"notes": ["The plasma frequency is 5.47 eV in the ab plane and 4.93 along c, with a root mean square of 5.30. On their own k-mesh, these sums have 0.30 states per eV and atom at the Fermi level.", "The resistivity times λ is 13.8 × 10⁻¹⁶ Ω m² in the ab plane and 16.4 along c, with a harmonic mean of 14.5."]}, "run_times": {"this_property": ["r²SCAN single point with band energies, 2 runs (9 atoms, 294 k-points): 18 s (bands at 60 k-points) and 23 s (bands at 126 k-points) on 4 vCPUs (AMD EPYC).", "r²SCAN single point with band energies, 5 runs (9 atoms, 294 k-points): from 11 s (bands at 312 k-points) to 18 s (bands at 798 k-points) on 16 vCPUs (AMD EPYC), summing to 79 s.", "BoltzTraP2, band interpolation and Boltzmann transport, 4 runs (9 atoms, 6 bands): from 9 s (60 irreducible k-points) to 15 s (798 irreducible k-points) on 4 vCPUs (AMD EPYC), summing to 43 s.", "Together these used 27 vCPU-minutes."]}}